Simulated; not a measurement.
{"material": "P4/nmm LaSF(001) on Pnnm FeP₂(101)", "family": "junctions of semiconductors and insulators", "design": {"substrate": "FeP2", "film": "LaSF", "fit": 1}, "method": "One abrupt interface between two stoichiometric slabs in vacuum, at 0 K, with the film strained to the substrate. Indices are on the axes of each space group's standard setting. Each crystal was relaxed beforehand in r²SCAN+rVV10 in VASP. The learned potential PET-MAD ranked its faces and endings, and with D3 chose the arrangement, and but for magnetic metals and some other magnets set the film's thinning and inner displacements and each slab's far face, which DFT holds as they are. r²SCAN+rVV10 in our DFT code (PAW, 480 eV, dipole correction) relaxed up to 6 Å on each side of the interface, and the same atoms of each slab alone, for up to three pairs of endings. The values are those of the pair with the highest work of separation less the cost of its two cuts, which is the potential's less what the bare slabs gain in DFT. Band edges are those of the unstrained bulk crystals in HSE06, plus any spin–orbit shift from r²SCAN in VASP, lined up by the atoms' potentials in each slab's middle, and followed to the interface along any field there.", "check_against_measurements": {"summary": "The valence offsets were compared with published measurements on 103 pairs, whatever face was measured, and the conduction offsets on 40, many of them derived from measured gaps. They were 0.91 and 0.93 eV off (root mean square). Half of the valence offsets were within 0.38 eV, but 19 missed by over 1 eV, and the worst by 3.9 eV. Sorted afterwards, those with a face that is said to be made neutral by a partly filled plane, or with a warning of a field, did no better than predicting no change, and those with a gap of over 6 eV were about 1.2 eV off. The work and the dipole are unchecked. About a fifth of the library was added after this comparison: most of its magnets, ordered alloys and semimetals, every crystal of over 24 atoms, and those with Pr, Nd or a noble gas.", "properties": {"valence offset": {"bar": "missed, with a mean error in a change of 0.92 eV, against a bar of 0.35 and 1.76 for predicting no change", "least_change_taken_as_resolved": "0.95 eV"}, "conduction offset": {"bar": "missed, with a mean error in a change of 0.70 eV, against a bar of 0.35 and 1.42 for predicting no change", "least_change_taken_as_resolved": "0.95 eV"}}}, "warnings": ["Nothing tests how far the two crystals would react in time, or whether this interface could be grown. Other faces, endings or oxygen contents can give very different values."], "caution": "Some of these results are doubtful; see the notes after them.", "substrate": {"formula": "FeP2", "space_group": "Pnnm", "lattice_lengths_A": [4.918, 5.621, 2.711], "face": "(101)", "cells_in_the_ending": 1, "outer_planes_before_relaxing": "P₂, Fe₂ at 0.4 Å, P₂ at 0.8 Å, P₂ at 2.4 Å", "on_the_relaxed_bare_face": "each element's outermost atom lies at a depth of 0.0 Å for P and 0.3 Å for Fe", "hse06_gap_eV": 1.61, "r2scan_rvv10_gap_without_spin_orbit_coupling_eV": 0.68, "spin_orbit_coupling_included": false, "bare_ionisation_energy_eV": 5.75, "bare_electron_affinity_eV": 4.14}, "film": {"formula": "LaSF", "space_group": "P4/nmm", "lattice_lengths_A": [4.039, 4.039, 6.932], "face": "(001)", "cells_in_the_ending": 1, "outer_planes_before_relaxing": "S, La at 0.8 Å, F₂ at 2.4 Å", "on_the_relaxed_bare_face": "each element's outermost atom lies at a depth of 0.0 Å for S, 0.9 Å for La and 2.6 Å for F", "note": "The lattice lengths are the unstrained crystal's, and the bare levels the strained film's.", "hse06_gap_eV": 2.35, "r2scan_rvv10_gap_without_spin_orbit_coupling_eV": 1.82, "spin_orbit_coupling_included": true, "bare_ionisation_energy_eV": 7.05, "bare_electron_affinity_eV": 4.69}, "fit": "2 cells of LaSF(001) on 1 of FeP₂(101), with [1-10] along [10-1], in 31.6 Å² and 96 atoms; the film is strained by −1.6% and −1.7% in the plane and +1.8% along its normal", "values": {"valence_offset_eV": -1.62, "conduction_offset_eV": -0.88, "work_of_separation_J_per_m2": 1.13, "shortest_distance_across_A": 2.38, "interface_dipole_eV": -0.32, "alignment": "staggered (type II), with the lower conduction edge in LaSF and the higher valence edge in FeP₂"}, "standard_errors": {"valence_offset_eV": 0.2, "conduction_offset_eV": 0.2, "interface_dipole_eV": 0.2}, "definitions": {"valence_offset_eV": "The film's valence edge less the substrate's.", "conduction_offset_eV": "The film's conduction edge less the substrate's.", "work_of_separation_J_per_m2": "The energy to part the interface into two relaxed slabs, with the film still strained.", "shortest_distance_across_A": "The shortest distance between an atom of the substrate and one of the film.", "interface_dipole_eV": "How far joining raises the film's levels against the substrate's, from where a common vacuum level puts them.", "standard_errors": "Rough allowances for tied endings, a field in a slab, charge in r²SCAN's bands or a semimetal's gap on the k-mesh. They aren't statistical, and leave out the method's own error."}, "search": ["the learned potential PET-MAD, with D3's dispersion, relaxed 32 placings, and has a work of separation of 1.29 J/m² for this one", "FeP₂ ends, before relaxing and in one cell of its face, in P₂, Fe₂ at 0.4 Å, P₂ at 0.8 Å, P₂ at 2.4 Å", "LaSF ends, before relaxing and in one cell of its face, in S, La at 0.8 Å, F₂ at 2.4 Å"], "other_endings": [], "bonding": "shortest distance across 2.38 Å (S–Fe, the film's atom first); contacts within 1.17 times their covalent radii and 0.7 Å of both atoms' shortest: S–Fe 6.3 per nm² at 2.38 Å, La–P 6.3 per nm² at 3.04–3.05 Å", "structure": {"cell_A": [[5.616, 0.0, 0.0], [0.0, 5.621, 0.0], [0.0, 0.0, 57.6]], "symbols": "P P Fe Fe P P P P Fe Fe P P P P Fe Fe P P P P Fe Fe P P P P Fe Fe P P P P Fe Fe P P P P Fe Fe P P P P Fe Fe P P P P Fe Fe P P P P Fe Fe P P S La F F La S S La F F La S S La F F La S S La F F La S S La F F La S S La F F La S", "substrate_atoms": 60, "positions_from_the_learned_potential_A": [[5.4, 3.59, 7.26], [2.59, 4.85, 7.26], [0.58, 5.57, 7.6], [3.39, 2.87, 7.61], [1.34, 2.06, 7.74], [4.14, 0.76, 7.74], [4.11, 3.54, 9.5], [1.31, 4.9, 9.5], [4.84, 0.01, 9.91], [2.03, 2.8, 9.91], [5.6, 2.06, 10.29], [2.79, 0.75, 10.29], [2.81, 3.55, 11.85], [5.62, 4.89, 11.85], [3.54, 0.0, 12.25], [0.74, 2.81, 12.25], [4.28, 2.08, 12.66], [1.47, 0.73, 12.66], [1.5, 3.55, 14.22], [4.31, 4.89, 14.22], [2.24, 0.0, 14.63], [5.04, 2.81, 14.63], [2.97, 2.08, 15.03], [0.16, 0.73, 15.03], [0.19, 3.55, 16.59], [3.0, 4.89, 16.59], [0.93, 0.0, 17.0], [3.73, 2.81, 17.0], [1.66, 2.08, 17.41], [4.47, 0.73, 17.41], [4.5, 3.55, 18.97], [1.69, 4.89, 18.97], [5.23, 0.0, 19.37], [2.43, 2.81, 19.37], [0.35, 2.08, 19.78], [3.16, 0.73, 19.78], [3.19, 3.55, 21.34], [0.38, 4.89, 21.34], [3.93, 0.0, 21.75], [1.12, 2.81, 21.75], [4.66, 2.08, 22.15], [1.85, 0.73, 22.15], [1.88, 3.55, 23.72], [4.69, 4.89, 23.72], [2.62, 0.0, 24.12], [5.42, 2.81, 24.12], [3.36, 2.08, 24.52], [0.55, 0.73, 24.52], [0.59, 3.55, 26.07], [3.4, 4.88, 26.07], [1.33, 5.61, 26.47], [4.14, 2.82, 26.47], [2.07, 2.09, 26.89], [4.88, 0.72, 26.9], [4.99, 3.58, 28.44], [2.18, 4.85, 28.44], [0.16, 0.01, 28.81], [2.97, 2.8, 28.82], [0.87, 2.1, 29.04], [3.68, 0.71, 29.05], [3.56, 0.01, 50.34], [0.75, 0.0, 49.41], [4.97, 1.41, 47.77], [4.96, 4.22, 47.77], [3.56, 0.0, 46.14], [0.75, 0.0, 45.28], [3.56, 0.0, 43.17], [0.75, 0.0, 42.31], [4.96, 1.41, 40.7], [4.96, 4.22, 40.7], [3.56, 0.0, 39.08], [0.75, 0.0, 38.22], [3.56, 0.0, 36.11], [0.75, 5.62, 35.28], [4.96, 1.42, 33.62], [4.97, 4.21, 33.63], [3.57, 0.02, 32.04], [0.72, 5.54, 31.09], [0.76, 2.82, 50.34], [3.56, 2.81, 49.41], [2.16, 4.22, 47.77], [2.16, 1.41, 47.77], [0.75, 2.81, 46.14], [3.56, 2.81, 45.28], [0.75, 2.82, 43.17], [3.56, 2.82, 42.31], [2.15, 4.22, 40.7], [2.15, 1.41, 40.7], [0.75, 2.81, 39.08], [3.56, 2.81, 38.22], [0.75, 2.82, 36.11], [3.56, 2.82, 35.28], [2.15, 4.23, 33.63], [2.15, 1.4, 33.62], [0.77, 2.8, 32.03], [3.53, 2.9, 31.09]], "relaxed_positions_A": [[5.4, 3.59, 7.26], [2.59, 4.85, 7.26], [0.58, 5.57, 7.6], [3.39, 2.87, 7.61], [1.34, 2.06, 7.74], [4.14, 0.76, 7.74], [4.11, 3.54, 9.5], [1.31, 4.9, 9.5], [4.84, 0.01, 9.91], [2.03, 2.8, 9.91], [5.6, 2.06, 10.29], [2.79, 0.75, 10.29], [2.81, 3.55, 11.85], [5.62, 4.89, 11.85], [3.54, 0.0, 12.25], [0.74, 2.81, 12.25], [4.28, 2.08, 12.66], [1.47, 0.73, 12.66], [1.5, 3.55, 14.22], [4.31, 4.89, 14.22], [2.24, 0.0, 14.63], [5.04, 2.81, 14.63], [2.97, 2.08, 15.03], [0.16, 0.73, 15.03], [0.19, 3.55, 16.59], [3.0, 4.89, 16.59], [0.93, 0.0, 17.0], [3.73, 2.81, 17.0], [1.66, 2.08, 17.41], [4.47, 0.73, 17.41], [4.5, 3.55, 18.97], [1.69, 4.89, 18.97], [5.23, 0.0, 19.37], [2.43, 2.81, 19.37], [0.35, 2.08, 19.78], [3.16, 0.73, 19.78], [3.19, 3.55, 21.34], [0.38, 4.89, 21.34], [3.93, 0.0, 21.75], [1.12, 2.81, 21.75], [4.66, 2.08, 22.15], [1.85, 0.73, 22.15], [1.88, 3.55, 23.72], [4.69, 4.89, 23.72], [2.62, 0.0, 24.12], [5.42, 2.81, 24.12], [3.36, 2.08, 24.52], [0.55, 0.73, 24.53], [0.55, 3.55, 26.09], [3.36, 4.88, 26.09], [1.29, 5.61, 26.49], [4.1, 2.82, 26.49], [2.03, 2.08, 26.91], [4.83, 0.73, 26.91], [4.9, 3.58, 28.48], [2.09, 4.86, 28.48], [0.06, 0.03, 28.88], [2.87, 2.78, 28.89], [0.77, 2.1, 29.11], [3.58, 0.71, 29.12], [3.61, 0.01, 50.39], [0.8, 0.0, 49.46], [5.01, 1.41, 47.82], [5.01, 4.22, 47.82], [3.6, 0.0, 46.19], [0.79, 0.0, 45.33], [3.6, 0.01, 43.22], [0.79, 0.01, 42.36], [5.0, 1.41, 40.75], [5.0, 4.22, 40.75], [3.6, 0.0, 39.13], [0.79, 0.0, 38.27], [3.6, 0.01, 36.16], [0.79, 5.62, 35.31], [5.01, 1.42, 33.68], [5.0, 4.21, 33.69], [3.63, 0.03, 32.07], [0.78, 5.54, 31.15], [0.8, 2.82, 50.39], [3.6, 2.82, 49.46], [2.2, 4.22, 47.82], [2.2, 1.41, 47.82], [0.79, 2.81, 46.19], [3.6, 2.82, 45.33], [0.79, 2.82, 43.22], [3.6, 2.82, 42.36], [2.2, 4.22, 40.75], [2.2, 1.41, 40.75], [0.79, 2.81, 39.13], [3.6, 2.82, 38.27], [0.79, 2.82, 36.16], [3.6, 2.82, 35.31], [2.2, 4.23, 33.69], [2.2, 1.4, 33.68], [0.82, 2.8, 32.07], [3.58, 2.91, 31.15]], "largest_force_eV_per_A": 0.031}, "notes_on_the_results": {"warnings": ["The slab of FeP₂ carries a field, by which its levels are put 0.18 eV lower at the interface than in its middle. The values are less sure for that.", "Alone, the slab of FeP₂ has states deep in its gap, as a face that isn't fully reconstructed does. Its bare levels, the dipole and the work may therefore be far from a real surface's, and so may the line-up where the crystals hardly bond.", "In r²SCAN's narrower gaps the two crystals' bands overlap, so charge that passes between them may make the offsets too small."]}, "run_times": ["structure search with the learned potential PET-MAD and D3 (96 atoms): 168 s on 16 vCPUs (Intel Xeon).", "r²SCAN+rVV10 potentials and edges of a bulk crystal in our DFT code, 2 runs (6 atoms): 7 to 9 s each on 16 vCPUs (AMD EPYC, Intel Xeon).", "HSE06 band edges of a bulk crystal in our DFT code, 2 runs (6 atoms): 6 to 19 s each on 16 vCPUs (AMD EPYC, Intel Xeon).", "r²SCAN+rVV10 relaxation of a slab in our DFT code, 3 runs (36 to 96 atoms): 47 to 378 s each on 16 vCPUs (Intel Xeon).", "r²SCAN+rVV10 single point of a slab in our DFT code, 3 runs (36 to 96 atoms): 32 to 135 s each on 16 vCPUs (Intel Xeon)."]}